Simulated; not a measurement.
{"series": "Pairs of a vacancy of La with a defect on a site of Al in rhombohedral LaAlO3, at the charge -2", "what_changes": "the partner", "about": "These values are gathered from the members' own records, and the series may have further members that aren't given here. A pair of members is compared in the methods that have both. The methods disagree on it if two put it in opposite orders, each by more than any stated margin, and it's otherwise too close to tell if one is within that margin. Signs are counted likewise. A percentage is null where the mean size is within the margin. Agreement between methods doesn't show that they're right.", "quantities": [{"quantity": "the relaxation volume with the Fermi level tied to the valence band's edge, in Å³", "methods_and_checks": ["Plane-wave PAW DFT, from supercells' stresses, with each method on its own lattice. Against measurements, and as a share of their mean size, HSE06 missed the volumes of 12 dopants in Si, Ge, GaAs and diamond by 20% on average, the pressure shifts of 16 levels in Si, Ge, GaAs and InP by 19%, and the traceless dipoles of 6 defects in Si and diamond by 26%, with every clear sign right. Most of those levels' shifts are largely the band's own. No other host was checked, and so no oxide or nitride."], "members": [{"member": "Hf on a site of Al", "HSE06": 13.9, "DD-r²SCAN": 13.8, "r²SCAN": 13.3, "HSEsol": 13.7}, {"member": "Si on a site of Al", "HSE06": -6.7, "DD-r²SCAN": -6.6, "r²SCAN": -6.9, "HSEsol": -6.5}], "agreement": {"margin": 0.7, "all methods": {"on_each_member's_sign": {"agree": 2, "disagree": 0}, "on_each_pair's_order": {"agree": 1, "disagree": 0}}, "DD-r²SCAN against HSE06": {"on_each_member's_sign": {"agree": 2, "disagree": 0}, "on_each_pair's_order": {"agree": 1, "disagree": 0}, "mean_difference": 0.0, "mean_absolute_difference_as_percent_of_the_mean_size": 1.0, "mean_absolute_difference_in_changes_between_members_as_percent_of_their_mean_size": 1.0}, "r²SCAN against HSE06": {"on_each_member's_sign": {"agree": 2, "disagree": 0}, "on_each_pair's_order": {"agree": 1, "disagree": 0}, "mean_difference": -0.4, "mean_absolute_difference_as_percent_of_the_mean_size": 3.9, "mean_absolute_difference_in_changes_between_members_as_percent_of_their_mean_size": 1.9}, "HSEsol against HSE06": {"on_each_member's_sign": {"agree": 2, "disagree": 0}, "on_each_pair's_order": {"agree": 1, "disagree": 0}, "mean_difference": 0.0, "mean_absolute_difference_as_percent_of_the_mean_size": 1.9, "mean_absolute_difference_in_changes_between_members_as_percent_of_their_mean_size": 1.9}}}]}